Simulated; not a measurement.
{"series": "Reactions of ZrHF3 in the gas: exchange at Zr–F", "what_changes": "the other molecule", "about": "These values are gathered from the members' own records, and the series may have further members that aren't given here. A pair of members is compared in the methods that have both. The methods disagree on it if two put it in opposite orders, each by more than any stated margin, and it's otherwise too close to tell if one is within that margin. Signs are counted likewise. A percentage is null where the mean size is within the margin. Agreement between methods doesn't show that they're right.", "quantities": [{"quantity": "the reaction's enthalpy at 298 K, in kJ/mol", "methods_and_checks": ["Single points in def2-TZVPD in PySCF, on ωB97X-D3(BJ) structures (or in a few cases ωB97X-V's) that the learned potential OrbMol-v2 proposed, with harmonic thermal terms. Each is one reaction of free molecules in the gas, which was listed by rule, and the pair may react faster in another way. Against measurements on small molecules, ωB97M-V missed three of our five marks. Its reaction enthalpies are off by 7 kJ/mol on average (8%) in 27 cases with no transition metal, which passed, and by 20 (24%) in 14 with one, which missed. Its 16 rates of abstraction are off threefold on average, which passed. Its 12 other rates are off twentyfold, and their changes between like cases by 106%, which missed. The worst are its only two of transition metals: Ti(NMe2)4 with NH3 is ten million times too slow, for no known reason, and Fe(CO)4 with H2, which changes spin, 20,000 times too fast. Its 20 activation energies are off by 7 kJ/mol (42%), which missed. In that order CCSD(T), which lacks that Ti case, is off by 6%, 16%, elevenfold, eightfold and 21%. Four more cases have no calculated rate. Nearly all the rates are of silanes and germanes, and none is of Mo, W, Ru, Rh or Ir, nor of an exchange between centres, a silylation, an addition to an oxo or a transfer of O."], "members": [{"member": "ZrHF3 + AlH3 → ZrH2F2 + AlH2F", "note": "Its own record has doubts.", "ωB97M-V": 42.8, "PW6B95-D3(BJ)": 44.3, "PBE0-D3(BJ)": 47.1, "r²SCAN-D4": 48.7}, {"member": "ZrHF3 + BH3 → ZrH2F2 + BH2F", "note": "Its own record has doubts.", "ωB97M-V": 80.9, "PW6B95-D3(BJ)": 78.9, "PBE0-D3(BJ)": 80.8, "r²SCAN-D4": 87.6}, {"member": "ZrHF3 + H2 → ZrH2F2 + HF", "ωB97M-V": 219.4, "PW6B95-D3(BJ)": 222.3, "PBE0-D3(BJ)": 216.1, "r²SCAN-D4": 233.6}, {"member": "ZrHF3 + SiH4 → ZrH2F2 + SiH3F", "ωB97M-V": 106.7, "PW6B95-D3(BJ)": 109.3, "PBE0-D3(BJ)": 112.4, "r²SCAN-D4": 115.9}], "agreement": {"margin": 4.0, "all methods": {"on_each_member's_sign": {"agree": 4, "disagree": 0}, "on_each_pair's_order": {"agree": 6, "disagree": 0}}, "PW6B95-D3(BJ) against ωB97M-V": {"on_each_member's_sign": {"agree": 4, "disagree": 0}, "on_each_pair's_order": {"agree": 6, "disagree": 0}, "mean_difference": 1.25, "mean_absolute_difference_as_percent_of_the_mean_size": 2.0, "mean_absolute_difference_in_changes_between_members_as_percent_of_their_mean_size": 2.8}, "PBE0-D3(BJ) against ωB97M-V": {"on_each_member's_sign": {"agree": 4, "disagree": 0}, "on_each_pair's_order": {"agree": 6, "disagree": 0}, "mean_difference": 1.65, "mean_absolute_difference_as_percent_of_the_mean_size": 3.0, "mean_absolute_difference_in_changes_between_members_as_percent_of_their_mean_size": 5.7}, "r²SCAN-D4 against ωB97M-V": {"on_each_member's_sign": {"agree": 4, "disagree": 0}, "on_each_pair's_order": {"agree": 6, "disagree": 0}, "mean_difference": 9.0, "mean_absolute_difference_as_percent_of_the_mean_size": 8.0, "mean_absolute_difference_in_changes_between_members_as_percent_of_their_mean_size": 4.9}}}]}